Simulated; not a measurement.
{"capacitor": "A film of polar (Pca2₁) Hf₀.₅Zr₀.₅O₂ (001), 8 cation planes thick, at the polar bulk's lattice, between Mo(110) electrodes, polarised upwards, with one O vacancy between cation planes 4 and 5, on a site that is threefold in the bulk", "model": "It's a periodic stack at 0 K, which starts as one domain with abrupt, coherent interfaces, though the search may move their outermost anions. One slab of the electrode joins the film's top to the next image's bottom, which shorts the capacitor. The cell's area is 79.2 Å², each plane has 6 of the film's cations, and the electrodes are strained onto it. The alloy is one ordered arrangement, with the same composition in every layer, so its gap can differ from a random alloy's. Unless a change is named, the film starts stoichiometric, with each face ending in half of a plane of O, one for each outermost cation. Polarisation is counted from the cubic fluorite's, with every O kept between its two planes of cations.", "method": "Plane-wave PAW DFT in VASP 6.6.1 at 520 eV, with 2 irreducible k-points, Gaussian smearing of 0.15 eV and no spin. For each face the learned potential PET-MAD proposed structures, from a basin-hopping search of the registry and the outermost atoms' places, at one orientation of the electrode. Where it found several low ones, they were ranked by three DFT steps each, in a film of 6 cation planes whose middle was held as in the bulk. The whole stack's atoms and its third cell vector were then relaxed in r²SCAN+rVV10, with PET-MAD proposing the steps. Every other method is a single point on that structure. In that relaxed stack PET-MAD tried 6 anions to take. After three DFT steps its best starts had 0.19 eV, 0.00 eV and 0.11 eV (from the unrelaxed site) over the one that was relaxed in r²SCAN+rVV10, as a neutral cell. The defect repeats every 79 Å² (1.3×10¹⁴ cm⁻²), with its nearest image 5.2 Å away. A defect can trade electrons with the electrodes, and a charged one is then a sheet of charge, which can cost more than a dilute one would. The O goes to O₂ at 0 K, with no zero-point energy or correction of the molecule's binding. Where atoms took each other's sites, the defect is given where it ended. The emptied site is carried with the cation planes beside it. The bands' shifts are those of the electrostatic potential at the cations. A barrier is the distance from the Fermi level to the film's band edge, extrapolated to its outermost cations along the straight line of the electrostatic potential at its middle's atoms, whose slope is the field. In a polar (001) fluorite that line is fitted with a tail from each face, which falls to 31% a plane, so its field is the one that the middle would have without the faces' distortions. r²SCAN+rVV10's edges are those of a crystal that repeats the film's middle, on a Γ-centred mesh and without spin–orbit coupling. A layer's offset is null where it lacks a fifth or more of the bulk's anions.", "known_errors": "These energies have no measured values to be checked against. Faces of nearly the same energy can have very different barriers, and the search can miss a lower one. Between HfO₂, Hf₀.₅Zr₀.₅O₂ and ZrO₂ on one electrode, beyond the usual shift between those films, 30% of the barriers differed by over 0.25 eV (14% of their mean), and the worst by 2.5 eV, which can reverse the change on switching. So such a difference may come from the face that was found, and not from the film or electrode.", "numerical_checks": "The relaxation took 8 DFT points, and left a largest force of 0.021 eV/Å. A single point with spin gave no converged result.", "the_film's_bulk": {"lattice": "stress-free", "atoms_in_its_cell": 12, "that_cell's_r²SCAN+rVV10_edges_A": [5.245, 5.035, 5.057], "angles_deg": [90.0, 90.0, 90.0], "gaps_eV": {"r²SCAN+rVV10": 4.59, "PBEsol": 4.03, "LDA": 3.97, "RPBE": 4.14, "TASK": 5.33, "HSE06": 5.75}, "the_polar_phase's_r²SCAN+rVV10_polarisation_across_the_film_uC_per_cm2": 54.7, "its_PBEsol_optical_permittivity": 5.22}, "the_electrodes": {"crystal": "bcc Mo", "face": "Mo(110)", "r²SCAN+rVV10_bulk_a_b_c_A": [3.14, 3.14, 3.14], "principal_strains_to_fit_the_film_percent": [2.6, 0.7], "atomic_planes": 5, "atoms_in_its_first_plane": {"Mo": 11}}, "energy_to_make_it_eV": {"r²SCAN+rVV10": 6.8, "PBEsol": 6.29, "LDA": 6.74, "RPBE": 5.82, "the_methods_agree_in_sign": "yes", "PBEsol_on_a_finer_k-mesh": 6.29}, "without_the_defect": {"outcome": "It stays polar, with 98% of the bulk's polarisation across its middle.", "r²SCAN+rVV10_barriers_at_the_bottom_and_top_eV": {"for_electrons": [1.57, 1.49], "for_holes": [3.03, 3.11]}, "r²SCAN+rVV10_upward_field_MV_per_cm": -0.4}, "r²SCAN+rVV10_surroundings": {"the_emptied_site": {"height_above_the_bottom_cation_plane_A": 8.23, "its_nearest_atoms_before_A": "Zr 2.03; Hf 2.12; Zr 2.16; O 2.52; O 2.71; O 2.74; O 2.78; O 2.79", "and_after_A": "Zr 2.02; Hf 2.15; Zr 2.17; O 2.44; O 2.72; O 2.72; O 2.76; O 2.77"}, "electrons_that_the_electrode's_own_atoms_gain_at_the_bottom_and_top_by_Bader": [0.02, 0.03], "cation_planes_from_the_bottom": {"height_A": [0.0, 2.5, 5.04, 7.57, 10.1, 12.62, 15.14, 17.63], "cations'_offset_above_their_layer's_anions_A": [null, 0.26, 0.28, 0.28, 0.29, 0.3, 0.29, null], "that_offset_in_the_bulk_A": [0.29, 0.29, 0.29, 0.29, 0.29, 0.29, 0.29, 0.29], "states_at_the_Fermi_level_per_eV_and_cation": [0.098, 0.0063, 0.011, 0.1, 0.054, 0.0043, 0.0087, 0.16], "cations'_mean_Bader_charge_e": [2.44, 2.67, 2.67, 2.54, 2.62, 2.67, 2.66, 2.26], "that_offset_without_the_defect_A": [null, 0.27, 0.28, 0.28, 0.29, 0.29, 0.28, null], "the_defect's_shift_of_the_bands_against_the_Fermi_level_eV": [0.0, -0.01, 0.0, -0.01, 0.03, 0.01, 0.0, 0.0]}}, "r²SCAN+rVV10_structure": {"formula": "O95Hf24Zr24Mo55", "cell_A": [[5.245, 0.0, 0.0], [0.005, 15.105, 0.0], [1.474, 2.643, 31.639]], "only_these_atoms_are_printed": "those within 4.5 Å of the defect", "the_emptied_site_x_y_z_A": [1.96, 1.66, 8.23], "atoms_x_y_z_A": "Zr 2.47 2.61 5.04; Hf 5.09 15.01 5.06; O 3.32 0.90 5.75; O 0.70 1.60 5.77; O 1.39 4.00 6.26; O 4.05 3.60 6.27; O 1.41 14.05 6.31; O 4.05 13.66 6.32; Hf 0.16 2.63 7.53; Zr 2.80 4.96 7.55; Hf 0.19 12.70 7.58; Zr 2.80 15.05 7.59; O 4.58 0.94 8.25; O 1.23 3.92 8.81; O 3.86 3.59 8.81; O 1.25 14.09 8.83; O 3.89 13.68 8.83; Hf 5.09 4.95 10.08; Hf 5.12 15.05 10.09; Zr 2.47 2.62 10.10; O 3.30 0.85 10.68; O 0.69 1.67 10.74; O 1.39 4.03 11.35; O 4.04 3.58 11.35; O 1.42 14.06 11.35"}, "run_times": ["r²SCAN+rVV10 relaxation of the film's bulk crystal in VASP (12 atoms): 974 s on 32 vCPUs (AMD EPYC).", "r²SCAN+rVV10, PBEsol, LDA, RPBE, TASK band edges of the film's bulk crystal in VASP (12 atoms): 110 s on 32 vCPUs (AMD EPYC).", "HSE06 band edges of the film's bulk crystal in VASP (12 atoms): 2,856 s on 32 vCPUs (AMD EPYC).", "r²SCAN+rVV10 Berry phases and PBEsol optical permittivity of the film's bulk crystal in VASP (12 atoms): 1,084 s on 32 vCPUs (AMD EPYC).", "r²SCAN+rVV10 relaxation of an electrode's bulk crystal in VASP (2 atoms): 164 s on 16 vCPUs (AMD EPYC).", "r²SCAN+rVV10 relaxation and single points of a molecule in VASP (2 atoms): 313 s on 16 vCPUs (AMD EPYC).", "search for an interface's structure with the learned potential PET-MAD, 2 runs (127 atoms): 973 to 1,125 s each on 32 vCPUs (AMD EPYC).", "first relaxation of a capacitor with the learned potential PET-MAD, 8 runs (163 to 199 atoms): 22 to 30 s each on 8 vCPUs (AMD EPYC).", "r²SCAN+rVV10 relaxation of a capacitor in VASP, with steps from PET-MAD, 12 runs (163 to 199 atoms): 1,521 to 5,478 s each on 32 vCPUs (AMD EPYC, Intel Xeon).", "search for a defect's site with the learned potential PET-MAD (199 atoms): 125 s on 32 vCPUs (AMD EPYC).", "r²SCAN+rVV10 single point of a capacitor in VASP, with Bader charges by critic2, 2 runs (198 to 199 atoms): 2,092 to 2,897 s each on 32 vCPUs (AMD EPYC, Intel Xeon).", "PBEsol, LDA, RPBE single points of a capacitor in VASP, 2 runs (198 to 199 atoms): 1,604 to 2,089 s each on 32 vCPUs (AMD EPYC).", "PBEsol single point of a capacitor in VASP, 2 runs (198 to 199 atoms): 1,332 to 1,610 s each on 32 vCPUs (AMD EPYC).", "r²SCAN+rVV10 single point of a capacitor with spin in VASP, with no result: 19,622 s on 32 vCPUs (AMD EPYC).", "r²SCAN+rVV10 single point of a capacitor with spin in VASP (199 atoms): 4,545 s on 32 vCPUs (AMD EPYC).", "TASK single point of a capacitor in VASP (199 atoms): 3,344 s on 32 vCPUs (AMD EPYC).", "r²SCAN+rVV10 band edges and Berry phase of a crystal that repeats the film's middle in VASP (12 atoms): 83 s on 32 vCPUs (AMD EPYC)."]}